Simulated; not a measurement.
{"formula": "CaNi2In3", "space_group": "Cmcm", "property": "plasma frequency and Fermi velocity", "method": {"name": "r²SCAN", "program": "The DFT code and BoltzTraP2 26.3.1", "known_error": "In our tests on 28 metals, its plasma frequencies missed the measured ones by 13% in the median and were mostly too high, most of all in the magnets Fe and FeSn, at 1.7 and 2.6 times the measured."}, "notes": ["BoltzTraP2 interpolated the bands from 999 irreducible k-points. The sums over the Fermi surface are at 300 K, without spin–orbit coupling. The plasma frequency is Drude's, unscreened. All electrons are taken to have one mean free path λ, which isn't calculated. Correlations that make electrons heavier are left out."], "caution": "The crystal's structure or ground state is in some doubt; see the notes after the results.", "structure": {"cell": {"a": 9.753, "b": 8.64, "c": 5.6}, "sites": [["Ca", "4c", 0, 0.117, 0.25], ["Ni", "8e", 0.274, 0, 0], ["In", "4c", 0, 0.488, 0.25], ["In", "8g", 0.1777, 0.7717, 0.25]], "relaxed_in": "r²SCAN", "starting_structure": "a guess, made by putting other elements into a known structure and scaling its cell"}, "values": {"plasma_frequency_eV": 3.97, "rms_fermi_velocity_1e5_m_per_s": 5.16, "resistivity_times_mean_free_path_1e-16_ohm_m2": 17.5, "lowest_plasma_frequency_eV": 3.03, "highest_plasma_frequency_eV": 4.5, "resistivity_times_mean_free_path_along_best_axis_1e-16_ohm_m2": 14.7, "resistivity_times_mean_free_path_along_worst_axis_1e-16_ohm_m2": 27.6}, "ground_state": {"method": "r²SCAN", "program": "dft", "energy_above_hull_meV_per_atom": 79, "magnetic_order": "none"}, "notes_on_the_results": {"notes": ["The plasma frequency is 4.50 eV along a, 4.24 along b and 3.03 along c, with a root mean square of 3.97. On their own k-mesh, these sums have 0.45 states per eV and atom at the Fermi level.", "The resistivity times λ is 14.7 × 10⁻¹⁶ Ω m² along b, 14.8 along a and 27.6 along c, with a harmonic mean of 17.5.", "The remaining notes are on the crystal's structure and ground state.", "The crystal's relaxation moved far from the starting structure."]}, "run_times": {"this_property": ["r²SCAN single point with band energies, 7 runs (12 atoms, 180 k-points): from 13 s (bands at 64 k-points) to 45 s (bands at 999 k-points) on 16 vCPUs (AMD EPYC), summing to 2.7 min.", "BoltzTraP2, band interpolation and Boltzmann transport, 4 runs (12 atoms, 6 bands): from 5 s (64 irreducible k-points) to 10 s (999 irreducible k-points) on 4 vCPUs (AMD EPYC), summing to 28 s.", "Together these used 45 vCPU-minutes."]}}